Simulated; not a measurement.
{"formula": "Nb4MoS8", "space_group": "P6_3/mmc", "property": "magnetic ground state among collinear orders", "method": {"name": "r²SCAN", "program": "dft", "known_error": "On metals with no moment on V to Ni or in an f shell in our tests, it told rightly whether a magnet has a net moment or is an antiferromagnet in 4 of 7, gave moments to 7 of 18 that have no magnetic order, and made weak magnets' moments several times too large. Its competing phases and elements may have used any of our builds. Put on one zero, their energies agreed within 0.13 meV per atom in nine of ten, but about one magnetic run in fifty ended in another state."}, "notes": ["The moments are spins alone, and a site's is that within a sphere whose radius is about 0.4 of its atom's shortest bond.", "A label such as Nb1 counts that element's sites, in the structure's order.", "r²SCAN can give a metal moments that are too large, or that the real one lacks, and can choose the wrong order."], "caution": "Some of these results are doubtful; see the notes after them.", "structure": {"cell": {"a": 6.693, "c": 12.328}, "sites": [["Nb", "2b", 0, 0, 0.25], ["Nb", "6h", 0.4937, 0.9874, 0.25], ["Mo", "2a", 0, 0, 0], ["S", "4f", "1/3", "2/3", 0.1204], ["S", "12k", 0.1672, 0.3344, 0.6236]], "relaxed_in": "r²SCAN", "starting_structure": "a guess, made by putting other elements into another crystal's structure, and relaxing or resizing it with learned potentials"}, "values": {"magnetic_order": "antiferromagnetic", "kind_of_order_is_decided_in_this_method": true, "net_moment_μB_per_formula_unit": 0.0, "site_moments_μB": {"Nb1": [0.05, -0.05], "Mo": [1.49, -1.49]}, "list_of_orders": [{"order": "the ground state's order (spins opposed in none of the Mo–Mo pairs at 6.16 Å and 2/3 at 6.69 Å)", "energy_meV_per_magnetic_atom": -6.2}, {"order": "parallel spins", "energy_meV_per_magnetic_atom": 0}, {"order": "spins opposed in half of the Mo–Mo pairs at 6.16 Å and 2/3 at 6.69 Å", "energy_meV_per_magnetic_atom": 15.0}, {"order": "spins opposed in all of the Mo–Mo pairs at 6.16 Å and 2/3 at 6.69 Å", "energy_meV_per_magnetic_atom": 25}]}, "ground_state": {"method": "r²SCAN", "program": "dft", "energy_above_hull_meV_per_atom": 9}, "notes_on_the_results": {"notes": ["By their coarse meshes of k-points, the list's energies can be several meV off.", "Spins are parallel out to 6.16 Å, and opposed in 2/3 of the Mo–Mo pairs at 6.69 Å and in 2/3 at 9.10 Å. The spins form alternating (100) layers, 5.8 Å apart. With its spins parallel, the net moment is 2.16 μB per formula unit, which counts the spin outside the spheres too.", "This is the lowest state found from seven collinear starts. The list's distances and energies, per Mo, are from rougher runs with fewer k-points, on the structure relaxed from parallel spins. With the full k-points, and relaxed only where that promised a gain, this state lies 6.7 meV per Mo below parallel spins. Relaxing this order promised next to no gain, so its structure is the one to which the parallel start relaxed. The list leaves out further states, from +30 up."]}}